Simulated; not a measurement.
{"title": "Ordered monolayers of R–NH₂ (R = phenyl) on bare TiN(100)", "method": "Plane-wave PAW DFT in VASP 6.6.1, at 0 K with no vibrations. rev-vdW-DF2 relaxed the structures, and r²SCAN+rVV10, optB88-vdW and BEEF-vdW are single points on those. The three vdW-DFs use VASP's recommended PAW datasets at 500 eV, and r²SCAN+rVV10 harder ones at 600 eV. The single points have real-space projectors, a dipole correction and on a metal a finer mesh of k-points than the relaxations. Smearing is Gaussian, of 0.15 eV on a metal and otherwise 0.03, and energies are extrapolated to none. At each density, rigid molecules with extended chains were packed from random starts, the learned potential PET-MAD-S with D3 relaxed and varied the best of those, and DFT relaxed the lowest few. The free molecule is the lowest of up to four conformers, with its chain extended. Further searches started with a ring lying flat on the face, and at each density also with an upright molecule beside it. That one was free to leave the face.", "known_errors": "This kind of calculation missed our marks against measured monolayers, each of which was compared at its measured density, or else at the one with the lowest energy per molecule. For 33 layers the change of work function was off by 0.5 to 0.6 eV (69 to 87%, by the functional), mostly too negative, which is about as poor as guessing one value. Only 8 of those were measured from a clean face, and there rev-vdW-DF2 was off by 0.4 eV (56%). The tilts of 22 were off by 23° (109%), mostly too large. The thicknesses of 13 were off by 18%, and the densities of 18 by 19%, both mostly too small. The energies are unchecked. A second, harder search of 55 random layers found a packing over 0.1 eV lower for 3 of them, by up to 0.3 eV (16%). It moved their changes of work function, which depend strongly on the packing, by about 0.14 eV (12%) on average, and by up to 1.6 eV. Finer k-points moved 16 layers' energies by at most 0.02 eV (0.3% on average). The layer is a perfect crystal with at most three molecules in its cell, on a flat face. So small a cell can space the heads unevenly, which overstates a layer's crowding. A real layer has disordered chains, domains and pinholes, and may rebuild the face, as thiolates do on Cu, Ag and Au by binding adatoms. The search started from the stated form of the head, with acidic protons free to move, so another form may be lower. No barrier to forming the layer, or to its falling apart, was calculated. The energies leave out the entropy that a gas loses on binding, and any solvent, so they don't by themselves say which density forms. ", "face": {"name": "bare TiN(100)", "made": "The slab was cut from the bulk crystal, with 4 atomic layers. The lowest 2 are held at the bulk's places. It keeps the lattice constants of r²SCAN+rVV10, and was relaxed again in each layer's own cell."}, "molecule": {"formula": "C₆H₇N", "smiles": "Nc1ccccc1", "R": "phenyl"}, "equation": "R–NH₂ → RNH₂*", "notation": "* marks what is on the face, and a negative energy is downhill from the clean face and the gas. A tilt is from the face's normal, and the thickness runs from the clean face's highest atom to each molecule's highest, both other than H, and is averaged over the cell's molecules. The change of work function is that of the vacuum level over the face, against that under the slab.", "layers": [{"molecules_per_nm²": 4.48, "area_per_molecule_Å²": 22.3, "molecules_in_the_cell": 2, "k_points": "4×10", "energy_of_the_equation_per_molecule_eV": {"rev-vdW-DF2": -1.02, "r²SCAN+rVV10": -1.16, "optB88-vdW": -1.21, "BEEF-vdW": -0.62}, "energy_per_area_in_rev-vdW-DF2_eV_per_nm²": -4.6, "change_of_work_function_eV": {"rev-vdW-DF2": -0.98, "r²SCAN+rVV10": -0.91, "optB88-vdW": -0.98, "BEEF-vdW": -0.97}, "work_function_of_the_clean_slab_eV": {"rev-vdW-DF2": 3.18, "r²SCAN+rVV10": 2.79, "optB88-vdW": 3.19, "BEEF-vdW": 3.14}, "tilt_of_each_tail_degrees": [45, 22], "thickness_Å": 5.7, "each_molecule's_bonds_to_the_face_Å": ["N–Ti 2.35", "N–Ti 2.50"], "packings_relaxed_with_the_potential": 80, "DFT's_other_packings_above_it_eV_per_molecule": [0.03, 0.06]}, {"molecules_per_nm²": 3.74, "area_per_molecule_Å²": 26.8, "molecules_in_the_cell": 1, "k_points": "7×10", "energy_of_the_equation_per_molecule_eV": {"rev-vdW-DF2": -1.11, "r²SCAN+rVV10": -1.23, "optB88-vdW": -1.29, "BEEF-vdW": -0.75}, "energy_per_area_in_rev-vdW-DF2_eV_per_nm²": -4.1, "change_of_work_function_eV": {"rev-vdW-DF2": -1.03, "r²SCAN+rVV10": -0.96, "optB88-vdW": -1.02, "BEEF-vdW": -0.99}, "work_function_of_the_clean_slab_eV": {"rev-vdW-DF2": 3.2, "r²SCAN+rVV10": 2.8, "optB88-vdW": 3.2, "BEEF-vdW": 3.15}, "tilt_of_each_tail_degrees": [44], "thickness_Å": 5.3, "each_molecule's_bonds_to_the_face_Å": ["N–Ti 2.35"], "packings_relaxed_with_the_potential": 57, "DFT's_other_packings_above_it_eV_per_molecule": [0.0, 0.06]}, {"molecules_per_nm²": 3.2, "area_per_molecule_Å²": 31.2, "molecules_in_the_cell": 2, "k_points": "5×6", "energy_of_the_equation_per_molecule_eV": {"rev-vdW-DF2": -1.19, "r²SCAN+rVV10": -1.33, "optB88-vdW": -1.37, "BEEF-vdW": -0.82}, "energy_per_area_in_rev-vdW-DF2_eV_per_nm²": -3.8, "change_of_work_function_eV": {"rev-vdW-DF2": -0.83, "r²SCAN+rVV10": -0.74, "optB88-vdW": -0.82, "BEEF-vdW": -0.8}, "work_function_of_the_clean_slab_eV": {"rev-vdW-DF2": 3.18, "r²SCAN+rVV10": 2.79, "optB88-vdW": 3.19, "BEEF-vdW": 3.14}, "tilt_of_each_tail_degrees": [44, 63], "thickness_Å": 4.7, "each_molecule's_bonds_to_the_face_Å": ["N–Ti 2.35", "N–Ti 2.33"], "packings_relaxed_with_the_potential": 80, "DFT's_other_packings_above_it_eV_per_molecule": [0.0, 0.13]}], "between_the_densities": {"molecules_per_nm²_with_the_lowest_energy_per_molecule": {"rev-vdW-DF2": 3.2, "r²SCAN+rVV10": 3.2, "optB88-vdW": 3.2, "BEEF-vdW": 3.2}, "one_density_is_within_0.05_eV_of_the_lowest_in_every_method": true, "energy_of_each_added_molecule_eV": {"from 3.20 to 3.74 per nm²": {"rev-vdW-DF2": -0.6, "r²SCAN+rVV10": -0.6, "optB88-vdW": -0.8, "BEEF-vdW": -0.3}, "from 3.74 to 4.48 per nm²": {"rev-vdW-DF2": -0.6, "r²SCAN+rVV10": -0.8, "optB88-vdW": -0.8, "BEEF-vdW": 0.0}}, "note": "An added molecule's energy is a small difference between two layers, which magnifies their errors several times."}, "structure_of_one_layer": {"molecules_per_nm²": 4.48, "cell_Å": [[-0.0, 10.77, 0.0], [-4.142, -0.828, 0.0], [0.0, 0.0, 30.0]], "atoms_Å": ["Ti -0.41 2.07 1.00 held", "N -2.49 1.66 1.00 held", "Ti -2.49 1.66 3.11 held", "N -0.41 2.07 3.11 held", "Ti -0.41 2.05 5.23", "N -2.49 1.66 5.24", "Ti -2.49 1.65 7.23", "N -2.90 3.71 7.39", "Ti -2.90 3.73 1.00 held", "N -0.83 4.14 1.00 held", "Ti -0.83 4.14 3.11 held", "N -2.90 3.73 3.11 held", "Ti -2.90 3.74 5.23", "N -0.83 4.14 5.23", "Ti -0.83 4.13 7.21", "N -1.24 6.21 7.40", "Ti -3.73 7.87 1.00 held", "N -1.66 8.28 1.00 held", "Ti -1.66 8.28 3.11 held", "N -3.73 7.87 3.11 held", "Ti -3.73 7.87 5.25", "N -1.66 8.29 5.24", "Ti -1.66 8.29 7.23", "N -2.07 -0.41 7.40", "Ti -2.07 -0.41 1.00 held", "N 0.00 0.00 1.00 held", "Ti 0.00 0.00 3.11 held", "N -2.07 -0.41 3.11 held", "Ti -2.07 -0.42 5.24", "N 0.00 -0.00 5.24", "Ti 0.01 0.01 7.31", "N -0.42 2.08 7.39", "Ti -1.24 6.21 1.00 held", "N -3.31 5.80 1.00 held", "Ti -3.31 5.80 3.11 held", "N -1.24 6.21 3.11 held", "Ti -1.25 6.21 5.24", "N -3.32 5.80 5.24", "Ti -3.31 5.81 7.29", "N -3.73 7.87 7.40", "N -4.23 -0.96 9.65", "C -3.64 -0.11 10.62", "C -2.71 -0.60 11.55", "C -2.18 0.23 12.53", "C -2.56 1.57 12.61", "C -3.47 2.07 11.67", "C -4.00 1.25 10.68", "H -3.94 -1.94 9.78", "H -5.25 -0.92 9.67", "H -2.45 -1.66 11.52", "H -1.46 -0.17 13.25", "H -2.15 2.22 13.37", "H -3.76 3.12 11.72", "H -4.72 1.63 9.94", "N -3.62 5.34 9.73", "C -3.22 5.76 11.01", "C -3.91 6.79 11.66", "C -3.54 7.16 12.96", "C -2.49 6.52 13.62", "C -1.80 5.50 12.95", "C -2.15 5.13 11.66", "H -3.31 4.39 9.48", "H -4.63 5.42 9.54", "H -4.76 7.26 11.17", "H -4.10 7.95 13.47", "H -2.21 6.81 14.63", "H -0.96 5.00 13.45", "H -1.64 4.31 11.15"]}, "run_times": ["rev-vdW-DF2 relaxation of a molecule in VASP, with the learned potential PET-MAD-S choosing the steps (14 atoms): 173 s on 32 vCPUs (AMD EPYC).", "single points of a molecule in VASP, in rev-vdW-DF2, optB88-vdW, BEEF-vdW (14 atoms): 214 s on 32 vCPUs (AMD EPYC).", "single points of a molecule in VASP, in r²SCAN+rVV10 (14 atoms): 139 s on 32 vCPUs (AMD EPYC).", "search over packings with the learned potential PET-MAD-S and D3, 7 runs (68 to 84 atoms): 348 to 618 s each on 32 vCPUs (AMD EPYC, Intel Xeon).", "rev-vdW-DF2 relaxation in VASP, with the learned potential PET-MAD-S choosing the steps, 8 runs (56 to 84 atoms): 1,093 to 5,452 s each on 32 vCPUs (AMD EPYC).", "rev-vdW-DF2 relaxation in VASP, with the learned potential PET-MAD-S choosing the steps, 8 runs (24 to 40 atoms): 749 to 2,235 s each on 16 vCPUs (AMD EPYC, Intel Xeon).", "single points in VASP, in rev-vdW-DF2, optB88-vdW, BEEF-vdW, 4 runs (56 to 84 atoms): 2,234 to 3,389 s each on 32 vCPUs (AMD EPYC, Intel Xeon).", "single points in VASP, in rev-vdW-DF2, optB88-vdW, BEEF-vdW, 4 runs (24 to 40 atoms): 1,914 to 3,334 s each on 16 vCPUs (AMD EPYC, Intel Xeon).", "single points in VASP, in r²SCAN+rVV10, 6 runs (24 to 84 atoms): 1,775 to 11,057 s each on 32 vCPUs (AMD EPYC, Intel Xeon).", "single points in VASP, in rev-vdW-DF2, with spin, 2 runs (68 to 84 atoms): 863 to 1,463 s each on 32 vCPUs (AMD EPYC).", "search over packings with the learned potential PET-MAD-S and D3, 2 runs (38 atoms): 127 to 244 s each on 16 vCPUs (AMD EPYC, Intel Xeon).", "single points in VASP, in rev-vdW-DF2, with spin (38 atoms): 627 s on 16 vCPUs (Intel Xeon)."]}